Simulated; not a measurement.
{"material": "Pm-3m SrTiO₃(110) on Pm-3m LaAlO₃(110)", "family": "junctions of semiconductors and insulators", "design": {"substrate": "LaAlO3 Pm-3m", "film": "SrTiO3", "fit": 1}, "method": "One abrupt interface between two stoichiometric slabs in vacuum, at 0 K, with the film strained to the substrate. Indices are on the axes of each space group's standard setting. Each crystal was relaxed beforehand in r²SCAN+rVV10 in VASP. The learned potential PET-MAD ranked its faces and endings, and with D3 chose the arrangement, and but for magnetic metals and some other magnets set the film's thinning and inner displacements and each slab's far face, which DFT holds as they are. r²SCAN+rVV10 in our DFT code (PAW, 480 eV, dipole correction) relaxed up to 6 Å on each side of the interface, and the same atoms of each slab alone, for up to three pairs of endings. The values are those of the pair with the highest work of separation less the cost of its two cuts, which is the potential's less what the bare slabs gain in DFT. Band edges are those of the unstrained bulk crystals in HSE06, plus any spin–orbit shift from r²SCAN in VASP, lined up by the atoms' potentials in each slab's middle, and followed to the interface along any field there.", "check_against_measurements": {"summary": "The valence offsets were compared with published measurements on 103 pairs, whatever face was measured, and the conduction offsets on 40, many of them derived from measured gaps. They were 0.91 and 0.93 eV off (root mean square). Half of the valence offsets were within 0.38 eV, but 19 missed by over 1 eV, and the worst by 3.9 eV. Sorted afterwards, those with a face that is said to be made neutral by a partly filled plane, or with a warning of a field, did no better than predicting no change, and those with a gap of over 6 eV were about 1.2 eV off. The work and the dipole are unchecked. About a fifth of the library was added after this comparison: most of its magnets, ordered alloys and semimetals, every crystal of over 24 atoms, and those with Pr, Nd or a noble gas.", "properties": {"valence offset": {"bar": "missed, with a mean error in a change of 0.92 eV, against a bar of 0.35 and 1.76 for predicting no change", "least_change_taken_as_resolved": "0.95 eV"}, "conduction offset": {"bar": "missed, with a mean error in a change of 0.70 eV, against a bar of 0.35 and 1.42 for predicting no change", "least_change_taken_as_resolved": "0.95 eV"}}}, "warnings": ["Nothing tests how far the two crystals would react in time, or whether this interface could be grown. Other faces, endings or oxygen contents can give very different values."], "caution": "Some of these results are doubtful; see the notes after them.", "substrate": {"formula": "LaAlO3", "space_group": "Pm-3m", "lattice_lengths_A": [3.775, 3.775, 3.775], "face": "(110)", "cells_in_the_ending": 1, "outer_planes_before_relaxing": "O, LaAlO at 1.3 Å, O₂ at 2.7 Å (the cut goes through a plane of O₂, and leaves it partly filled, with O)", "on_the_relaxed_bare_face": "each element's outermost atom lies at a depth of 0.0 Å for O, 0.9 Å for La and 1.1 Å for Al", "hse06_gap_eV": 4.87, "r2scan_rvv10_gap_without_spin_orbit_coupling_eV": 4.0, "spin_orbit_coupling_included": true, "bare_ionisation_energy_eV": 7.39, "bare_electron_affinity_eV": 2.53}, "film": {"formula": "SrTiO3", "space_group": "Pm-3m", "lattice_lengths_A": [3.902, 3.902, 3.902], "face": "(110)", "cells_in_the_ending": 1, "outer_planes_before_relaxing": "O, SrTiO at 1.4 Å, O₂ at 2.8 Å (the cut goes through a plane of O₂, and leaves it partly filled, with O)", "on_the_relaxed_bare_face": "each element's outermost atom lies at a depth of 0.0 Å for O, 1.0 Å for Ti and 1.1 Å for Sr", "note": "The lattice lengths are the unstrained crystal's, and the bare levels the strained film's.", "hse06_gap_eV": 3.34, "r2scan_rvv10_gap_without_spin_orbit_coupling_eV": 2.27, "spin_orbit_coupling_included": true, "bare_ionisation_energy_eV": 7.52, "bare_electron_affinity_eV": 4.19}, "fit": "1 cell of SrTiO₃(110) on 1 of LaAlO₃(110), with [001] along [001], in 20.2 Å² and 70 atoms; the film is strained by −3.3% and −3.3% in the plane and +2.2% along its normal", "values": {"valence_offset_eV": 0.03, "conduction_offset_eV": -1.5, "work_of_separation_J_per_m2": 3.5, "shortest_distance_across_A": 1.88, "interface_dipole_eV": 0.16, "alignment": "between types I and II, as the two valence edges are nearly level"}, "standard_errors": {}, "definitions": {"valence_offset_eV": "The film's valence edge less the substrate's.", "conduction_offset_eV": "The film's conduction edge less the substrate's.", "work_of_separation_J_per_m2": "The energy to part the interface into two relaxed slabs, with the film still strained.", "shortest_distance_across_A": "The shortest distance between an atom of the substrate and one of the film.", "interface_dipole_eV": "How far joining raises the film's levels against the substrate's, from where a common vacuum level puts them."}, "search": ["the learned potential PET-MAD, with D3's dispersion, relaxed 32 placings, and has a work of separation of 3.65 J/m² for this one", "LaAlO₃ ends, before relaxing and in one cell of its face, in O, LaAlO at 1.3 Å, O₂ at 2.7 Å (the cut goes through a plane of O₂, and leaves it partly filled, with O)", "SrTiO₃ ends, before relaxing and in one cell of its face, in O, SrTiO at 1.4 Å, O₂ at 2.8 Å (the cut goes through a plane of O₂, and leaves it partly filled, with O)"], "other_endings": [], "bonding": "shortest distance across 1.88 Å (O–Al, the film's atom first); contacts within 1.17 times their covalent radii and 0.7 Å of both atoms' shortest: O–Al 5.0 per nm² at 1.88 Å, Ti–O 5.0 per nm² at 1.93 Å, O–La 5.0 per nm² at 2.72 Å, Sr–O 5.0 per nm² at 2.76 Å", "structure": {"cell_A": [[3.775, 0.0, 0.0], [0.0, 5.338, 0.0], [0.0, 0.0, 51.2]], "symbols": "O La Al O O O La Al O O O La Al O O O La Al O O O La Al O O O La Al O O O La Al O O O Sr Ti O O O Sr Ti O O O Sr Ti O O O Sr Ti O O O Sr Ti O O O Sr Ti O O O Sr Ti O O", "substrate_atoms": 35, "positions_from_the_learned_potential_A": [[1.89, 4.32, 6.74], [0.0, 5.28, 7.7], [1.89, 2.82, 7.81], [0.0, 2.53, 7.64], [1.89, 1.28, 8.95], [1.89, 3.9, 9.26], [3.77, 2.65, 10.45], [1.89, 0.0, 10.42], [0.0, 0.02, 10.42], [1.89, 4.06, 11.83], [1.89, 1.38, 11.72], [0.0, 0.0, 13.1], [1.89, 2.67, 13.1], [0.0, 2.67, 13.1], [1.89, 1.33, 14.43], [1.89, 4.0, 14.43], [0.0, 2.67, 15.77], [1.89, 0.0, 15.77], [0.0, 0.0, 15.77], [1.89, 4.0, 17.1], [1.89, 1.33, 17.1], [0.0, 0.0, 18.44], [1.89, 2.67, 18.44], [0.0, 2.67, 18.44], [1.89, 1.33, 19.76], [1.89, 4.01, 19.76], [3.77, 2.67, 21.11], [1.89, 5.34, 21.09], [0.0, 5.34, 21.09], [1.89, 4.01, 22.42], [1.89, 1.32, 22.42], [3.77, 0.0, 23.74], [1.89, 2.67, 23.75], [0.0, 2.66, 23.71], [1.89, 4.0, 25.08], [1.88, 1.69, 44.46], [3.77, 2.75, 43.31], [1.89, 0.27, 43.45], [3.77, 5.16, 43.66], [1.89, 3.92, 42.02], [1.89, 1.21, 41.88], [3.77, 0.02, 40.52], [1.88, 2.73, 40.57], [3.77, 2.64, 40.57], [1.89, 1.33, 39.15], [1.89, 4.0, 39.15], [3.77, 2.67, 37.74], [1.89, 5.34, 37.74], [3.77, 5.34, 37.74], [1.89, 4.0, 36.33], [1.89, 1.33, 36.33], [3.77, 5.34, 34.92], [1.89, 2.67, 34.92], [3.77, 2.67, 34.92], [1.89, 1.33, 33.51], [1.89, 4.0, 33.51], [3.77, 2.67, 32.1], [1.89, 5.34, 32.1], [3.77, 5.34, 32.1], [1.89, 4.0, 30.69], [1.89, 1.33, 30.69], [3.77, 5.34, 29.3], [1.88, 2.67, 29.29], [3.77, 2.67, 29.28], [1.89, 1.32, 27.89], [1.89, 4.01, 27.88], [0.0, 2.66, 26.47], [1.88, 5.33, 26.48], [3.77, 5.34, 26.43], [1.89, 1.33, 25.08]], "relaxed_positions_A": [[1.89, 4.32, 6.74], [0.0, 5.28, 7.7], [1.89, 2.82, 7.81], [0.0, 2.53, 7.64], [1.89, 1.28, 8.95], [1.89, 3.9, 9.26], [3.77, 2.65, 10.45], [1.89, 0.0, 10.42], [0.0, 0.02, 10.42], [1.89, 4.06, 11.83], [1.89, 1.38, 11.72], [0.0, 0.0, 13.1], [1.89, 2.67, 13.1], [0.0, 2.67, 13.1], [1.89, 1.33, 14.43], [1.89, 4.0, 14.43], [0.0, 2.67, 15.77], [1.89, 0.0, 15.77], [0.0, 0.0, 15.77], [1.89, 4.0, 17.1], [1.89, 1.33, 17.1], [0.0, 0.0, 18.44], [1.89, 2.67, 18.44], [0.0, 2.67, 18.44], [1.89, 1.33, 19.77], [1.89, 4.0, 19.77], [3.77, 2.67, 21.11], [1.89, 5.34, 21.1], [-0.0, 5.34, 21.11], [1.89, 4.01, 22.44], [1.89, 1.33, 22.44], [3.77, 0.0, 23.75], [1.89, 2.67, 23.78], [0.0, 2.67, 23.73], [1.89, 4.0, 25.11], [1.89, 1.69, 44.49], [3.77, 2.75, 43.34], [1.89, 0.27, 43.48], [3.78, 5.16, 43.69], [1.89, 3.92, 42.05], [1.89, 1.21, 41.91], [3.77, 0.02, 40.55], [1.89, 2.73, 40.6], [3.77, 2.64, 40.6], [1.89, 1.33, 39.18], [1.89, 4.0, 39.18], [3.77, 2.67, 37.77], [1.89, 5.34, 37.77], [3.77, 5.34, 37.77], [1.89, 4.0, 36.36], [1.89, 1.33, 36.36], [3.77, 5.34, 34.95], [1.89, 2.67, 34.95], [3.77, 2.67, 34.95], [1.89, 1.33, 33.54], [1.89, 4.0, 33.54], [3.77, 2.67, 32.13], [1.89, 5.34, 32.13], [3.77, 5.34, 32.13], [1.89, 4.0, 30.73], [1.89, 1.33, 30.73], [3.77, 5.34, 29.33], [1.88, 2.67, 29.32], [3.77, 2.67, 29.32], [1.89, 1.33, 27.92], [1.89, 4.01, 27.92], [-0.0, 2.67, 26.49], [1.89, 5.34, 26.51], [3.77, 5.34, 26.47], [1.89, 1.33, 25.11]], "largest_force_eV_per_A": 0.052}, "notes_on_the_results": {"warnings": ["LaAlO₃'s bare levels, and so the dipole, are those of its partly filled plane, and may be far from a real surface's. So may the line-up, where the crystals hardly bond.", "In the slab of SrTiO₃, the elements' potentials have shifted from the bulk's by amounts that differ by 0.35 eV, and their mean places its edges.", "SrTiO₃'s bare levels, and so the dipole, are those of its partly filled plane, and may be far from a real surface's. So may the line-up, where the crystals hardly bond."]}, "run_times": ["structure search with the learned potential PET-MAD and D3 (70 atoms): 207 s on 16 vCPUs (AMD EPYC).", "r²SCAN+rVV10 potentials and edges of a bulk crystal in our DFT code, 2 runs (5 atoms): 4 s each on 16 vCPUs (AMD EPYC).", "HSE06 band edges of a bulk crystal in our DFT code, 2 runs (5 atoms): 5 s each on 16 vCPUs (AMD EPYC, Intel Xeon).", "r²SCAN+rVV10 relaxation of a slab in our DFT code, 3 runs (35 to 70 atoms): 24 to 98 s each on 16 vCPUs (AMD EPYC).", "r²SCAN+rVV10 single point of a slab in our DFT code, 3 runs (35 to 70 atoms): 11 to 50 s each on 16 vCPUs (AMD EPYC)."]}